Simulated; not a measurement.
{"material": "P-62m SrP(10-10) on P2₁/c La₂SiO₅(10-1)", "family": "junctions of semiconductors and insulators", "design": {"substrate": "La2SiO5", "film": "SrP", "fit": 1}, "method": "One abrupt interface between two stoichiometric slabs in vacuum, at 0 K, with the film strained to the substrate. Indices are on the axes of each space group's standard setting. Each crystal was relaxed beforehand in r²SCAN+rVV10 in VASP. The learned potential PET-MAD ranked its faces and endings, and with D3 chose the arrangement, and but for magnetic metals and some other magnets set the film's thinning and inner displacements and each slab's far face, which DFT holds as they are. r²SCAN+rVV10 in our DFT code (PAW, 480 eV, dipole correction) relaxed up to 6 Å on each side of the interface, and the same atoms of each slab alone, for up to three pairs of endings. The values are those of the pair with the highest work of separation less the cost of its two cuts, which is the potential's less what the bare slabs gain in DFT. Band edges are those of the unstrained bulk crystals in HSE06, plus any spin–orbit shift from r²SCAN in VASP, lined up by the atoms' potentials in each slab's middle, and followed to the interface along any field there.", "check_against_measurements": {"summary": "The valence offsets were compared with published measurements on 103 pairs, whatever face was measured, and the conduction offsets on 40, many of them derived from measured gaps. They were 0.91 and 0.93 eV off (root mean square). Half of the valence offsets were within 0.38 eV, but 19 missed by over 1 eV, and the worst by 3.9 eV. Sorted afterwards, those with a face that is said to be made neutral by a partly filled plane, or with a warning of a field, did no better than predicting no change, and those with a gap of over 6 eV were about 1.2 eV off. The work and the dipole are unchecked. About a fifth of the library was added after this comparison: most of its magnets, ordered alloys and semimetals, every crystal of over 24 atoms, and those with Pr, Nd or a noble gas.", "properties": {"valence offset": {"bar": "missed, with a mean error in a change of 0.92 eV, against a bar of 0.35 and 1.76 for predicting no change", "least_change_taken_as_resolved": "0.95 eV"}, "conduction offset": {"bar": "missed, with a mean error in a change of 0.70 eV, against a bar of 0.35 and 1.42 for predicting no change", "least_change_taken_as_resolved": "0.95 eV"}}}, "warnings": ["Only those faces of La₂SiO₅ that have small cells were tried, so it may have one of lower energy.", "Nothing tests how far the two crystals would react in time, or whether this interface could be grown. Other faces, endings or oxygen contents can give very different values."], "caution": "Some of these results are doubtful; see the notes after them.", "substrate": {"formula": "La2SiO5", "space_group": "P2_1/c", "lattice_lengths_A": [9.279, 7.502, 7.012], "face": "(10-1)", "cells_in_the_ending": 1, "outer_planes_before_relaxing": "O₂, O₃ at 0.4 Å, La₂Si at 1.0 Å, La₂Si at 1.3 Å", "on_the_relaxed_bare_face": "each element's outermost atom lies at a depth of 0.0 Å for O, 0.9 Å for La and 1.0 Å for Si", "hse06_gap_eV": 6.24, "r2scan_rvv10_gap_without_spin_orbit_coupling_eV": 5.07, "spin_orbit_coupling_included": true, "bare_ionisation_energy_eV": 6.96, "bare_electron_affinity_eV": 0.72}, "film": {"formula": "SrP", "space_group": "P-62m", "lattice_lengths_A": [8.055, 8.055, 6.027], "face": "(10-10)", "cells_in_the_ending": 1, "outer_planes_before_relaxing": "SrP₂, Sr at 0.4 Å, Sr₂P₂ at 2.5 Å", "on_the_relaxed_bare_face": "each element's outermost atom lies at a depth of 0.0 Å for Sr and 0.1 Å for P", "note": "The lattice lengths are the unstrained crystal's, and the bare levels the strained film's.", "hse06_gap_eV": 1.14, "r2scan_rvv10_gap_without_spin_orbit_coupling_eV": 0.73, "spin_orbit_coupling_included": true, "bare_ionisation_energy_eV": 3.16, "bare_electron_affinity_eV": 2.02}, "fit": "3 cells of SrP(10-10) on 2 of La₂SiO₅(10-1), with [1-213] along [101], in 145.3 Å² and 336 atoms; the film is strained by +4.5% and −4.5% in the plane and +0.5% along its normal", "values": {"valence_offset_eV": 3.4, "conduction_offset_eV": -1.71, "work_of_separation_J_per_m2": 1.14, "shortest_distance_across_A": 2.42, "interface_dipole_eV": -0.41, "alignment": "straddling (type I), with the lower conduction edge in SrP and the higher valence edge in SrP"}, "standard_errors": {}, "definitions": {"valence_offset_eV": "The film's valence edge less the substrate's.", "conduction_offset_eV": "The film's conduction edge less the substrate's.", "work_of_separation_J_per_m2": "The energy to part the interface into two relaxed slabs, with the film still strained.", "shortest_distance_across_A": "The shortest distance between an atom of the substrate and one of the film.", "interface_dipole_eV": "How far joining raises the film's levels against the substrate's, from where a common vacuum level puts them."}, "search": ["the learned potential PET-MAD, with D3's dispersion, relaxed 32 placings, and has a work of separation of 1.15 J/m² for this one", "La₂SiO₅ ends, before relaxing and in one cell of its face, in O₂, O₃ at 0.4 Å, La₂Si at 1.0 Å, La₂Si at 1.3 Å", "SrP ends, before relaxing and in one cell of its face, in SrP₂, Sr at 0.4 Å, Sr₂P₂ at 2.5 Å"], "other_endings": [], "bonding": "shortest distance across 2.42 Å (Sr–O, the film's atom first); contacts within 1.17 times their covalent radii and 0.7 Å of both atoms' shortest: Sr–O 6.9 per nm² at 2.42–2.93 Å, P–La 4.8 per nm² at 2.96–3.46 Å, Sr–Si 2.1 per nm² at 3.13–3.20 Å", "structure": {"cell_A": [[0.0, 9.682, 0.0], [-15.003, 0.0, 0.0], [0.0, 0.0, 60.48]], "symbols": "O O O O O La La Si Si La La O O O O O O O O O O La La Si Si La La O O O O O O O O O O La La Si Si La La O O O O O O O O O O La La Si Si La La O O O O O O O O O O La La Si Si La La O O O O O O O O O O La La Si Si La La O O O O O O O O O O La La Si Si La La O O O O O O O O O O La La Si Si La La O O O O O O O O O O La La Si Si La La O O O O O O O O O O La La Si Si La La O O O O O O O O O O La La Si Si La La O O O O O O O O O O La La Si Si La La O O O O O Sr P P Sr Sr Sr P P Sr P P Sr Sr P P Sr Sr Sr P P Sr P P Sr Sr P P Sr Sr Sr P P Sr P P Sr Sr P P Sr Sr Sr P P Sr P P Sr Sr P P Sr Sr Sr P P Sr P P Sr Sr P P Sr Sr Sr P P Sr P P Sr Sr P P Sr Sr Sr P P Sr P P Sr Sr P P Sr Sr Sr P P Sr P P Sr Sr P P Sr Sr Sr P P Sr P P Sr Sr P P Sr Sr Sr P P Sr P P Sr Sr P P Sr Sr Sr P P Sr P P Sr Sr P P Sr Sr Sr P P Sr P P Sr", "substrate_atoms": 192, "positions_from_the_learned_potential_A": [[-6.87, 5.78, 7.35], [-3.57, 2.33, 7.62], [-4.74, 9.48, 7.77], [-1.84, 4.46, 7.9], [-0.92, 9.47, 8.0], [-4.8, 4.43, 8.19], [-6.59, 8.07, 8.27], [-0.51, 5.23, 8.39], [-4.39, 1.22, 8.48], [-2.77, 8.19, 8.68], [-1.31, 2.09, 8.66], [-4.62, 6.65, 8.97], [-5.67, 2.0, 9.08], [-0.93, 6.59, 9.24], [-7.15, 4.16, 9.29], [-3.24, 0.77, 9.6], [-4.28, 4.27, 10.47], [-0.32, 0.87, 10.77], [-6.51, 8.15, 10.77], [-1.89, 2.99, 10.94], [-2.8, 7.98, 11.02], [-6.4, 2.95, 11.28], [-4.69, 6.58, 11.41], [-3.17, 3.73, 11.56], [-6.94, 9.49, 11.63], [-0.93, 6.62, 11.77], [-2.6, 0.58, 11.9], [-6.53, 5.25, 12.18], [-5.66, 0.55, 12.26], [-2.76, 5.08, 12.39], [-4.03, 2.67, 12.46], [-0.53, 8.92, 12.72], [-6.97, 2.81, 13.66], [-3.47, 9.06, 13.92], [-4.74, 6.65, 13.99], [-1.86, 1.49, 14.12], [-0.95, 6.49, 14.21], [-4.91, 1.5, 14.49], [-6.57, 5.1, 14.61], [-0.58, 2.26, 14.74], [-4.34, 8.0, 14.83], [-2.82, 5.16, 14.96], [-1.15, 8.77, 15.07], [-4.7, 3.77, 15.36], [-5.61, 8.77, 15.44], [-0.99, 3.61, 15.58], [-7.22, 1.21, 15.65], [-3.22, 7.45, 15.91], [-4.28, 1.35, 16.84], [-0.28, 7.59, 17.1], [-6.51, 5.19, 17.17], [-1.89, 0.03, 17.31], [-2.8, 5.03, 17.39], [-6.35, 0.03, 17.68], [-4.69, 3.64, 17.79], [-3.17, 0.79, 17.92], [-6.92, 6.54, 18.01], [-0.94, 3.7, 18.14], [-2.6, 7.3, 18.26], [-6.55, 2.31, 18.54], [-5.65, 7.31, 18.63], [-2.76, 2.14, 18.76], [-4.03, 9.42, 18.83], [-0.53, 5.98, 19.09], [-6.97, 9.56, 20.03], [-3.27, 6.02, 20.24], [-4.72, 3.76, 20.45], [-1.91, 8.29, 20.46], [-0.9, 3.52, 20.66], [-4.85, 8.32, 20.82], [-6.61, 2.29, 21.04], [-0.58, 8.94, 21.06], [-4.19, 5.11, 21.21], [-2.78, 2.24, 21.37], [-1.05, 5.78, 21.44], [-4.71, 0.93, 21.82], [-5.31, 6.07, 21.81], [-0.96, 0.58, 21.97], [-7.24, 7.91, 21.99], [-3.14, 4.53, 22.35], [-4.14, 8.24, 23.14], [-0.22, 4.55, 24.28], [-6.4, 2.26, 23.86], [-1.77, 6.86, 23.66], [-2.68, 2.13, 23.88], [-6.23, 6.86, 23.88], [-4.62, 0.77, 24.19], [-3.07, 7.63, 24.21], [-7.03, 3.74, 24.14], [-0.77, 0.55, 24.37], [-2.68, 4.43, 24.76], [-6.43, 8.97, 25.01], [-6.24, 4.81, 25.05], [-2.71, 8.96, 25.14], [-3.93, 6.59, 25.12], [-0.11, 2.37, 25.9], [-14.37, 5.78, 7.35], [-11.07, 2.33, 7.62], [-12.24, 9.48, 7.77], [-9.34, 4.46, 7.9], [-8.43, 9.47, 8.0], [-12.3, 4.43, 8.19], [-14.09, 8.07, 8.27], [-8.02, 5.23, 8.39], [-11.9, 1.22, 8.48], [-10.27, 8.19, 8.68], [-8.81, 2.09, 8.66], [-12.12, 6.65, 8.97], [-13.17, 2.0, 9.08], [-8.43, 6.59, 9.24], [-14.65, 4.16, 9.29], [-10.74, 0.77, 9.6], [-11.78, 4.27, 10.47], [-7.82, 0.87, 10.77], [-14.01, 8.15, 10.77], [-9.39, 2.99, 10.94], [-10.3, 7.98, 11.02], [-13.9, 2.95, 11.28], [-12.2, 6.58, 11.41], [-10.67, 3.73, 11.56], [-14.44, 9.49, 11.63], [-8.43, 6.62, 11.77], [-10.1, 0.58, 11.9], [-14.04, 5.25, 12.18], [-13.16, 0.55, 12.26], [-10.26, 5.08, 12.39], [-11.53, 2.67, 12.46], [-8.03, 8.92, 12.72], [-14.47, 2.81, 13.66], [-10.97, 9.06, 13.92], [-12.25, 6.65, 13.99], [-9.36, 1.49, 14.12], [-8.45, 6.49, 14.21], [-12.41, 1.5, 14.49], [-14.07, 5.1, 14.61], [-8.09, 2.26, 14.74], [-11.84, 8.0, 14.83], [-10.32, 5.16, 14.96], [-8.66, 8.77, 15.07], [-12.2, 3.77, 15.36], [-13.11, 8.77, 15.44], [-8.5, 3.61, 15.58], [-14.72, 1.21, 15.65], [-10.72, 7.45, 15.91], [-11.78, 1.35, 16.84], [-7.78, 7.59, 17.1], [-14.01, 5.19, 17.17], [-9.4, 0.03, 17.31], [-10.3, 5.03, 17.39], [-13.85, 0.03, 17.68], [-12.19, 3.64, 17.79], [-10.67, 0.79, 17.92], [-14.42, 6.54, 18.01], [-8.44, 3.7, 18.14], [-10.1, 7.3, 18.26], [-14.05, 2.31, 18.54], [-13.15, 7.31, 18.63], [-10.26, 2.14, 18.76], [-11.53, 9.42, 18.83], [-8.03, 5.98, 19.09], [-14.47, 9.56, 20.03], [-11.11, 6.05, 20.38], [-12.25, 3.61, 20.35], [-9.38, 8.31, 20.53], [-8.58, 3.5, 20.49], [-12.41, 8.18, 20.87], [-14.03, 2.1, 21.02], [-8.07, 9.02, 21.13], [-11.92, 4.93, 21.25], [-10.32, 2.05, 21.26], [-8.75, 5.75, 21.42], [-12.19, 0.66, 21.77], [-13.24, 5.51, 21.97], [-8.38, 0.68, 22.02], [-14.72, 7.77, 21.8], [-10.78, 4.36, 22.28], [-11.59, 7.72, 23.19], [-7.31, 4.38, 22.7], [-13.94, 2.25, 23.61], [-9.21, 6.3, 23.79], [-10.35, 1.88, 23.66], [-13.8, 6.74, 24.21], [-11.99, 0.32, 24.2], [-10.44, 7.24, 24.29], [-14.29, 3.31, 24.8], [-8.41, 0.83, 24.71], [-10.56, 3.99, 24.59], [-14.02, 8.94, 24.14], [-12.91, 3.81, 25.54], [-9.91, 8.67, 24.86], [-11.35, 6.25, 25.25], [-8.36, 3.4, 25.04], [-14.99, 4.69, 53.13], [-0.26, 1.88, 52.82], [-12.12, 3.89, 52.99], [-14.57, 8.81, 52.87], [-12.16, 5.75, 50.64], [-2.97, 8.43, 50.72], [-2.14, 5.52, 50.86], [-0.21, 6.69, 50.78], [-14.44, 8.7, 48.56], [-5.2, 8.35, 48.38], [-2.14, 0.62, 48.38], [-0.29, 4.95, 48.2], [-2.79, 8.18, 46.22], [-2.7, 5.12, 46.04], [-14.64, 7.07, 46.04], [-11.94, 5.48, 45.85], [-14.63, 8.96, 43.7], [-0.46, 5.21, 43.7], [-14.65, 2.3, 43.7], [-12.69, 3.45, 43.7], [-11.94, 5.48, 41.55], [-2.7, 5.12, 41.37], [-14.64, 7.07, 41.36], [-2.79, 8.18, 41.19], [-0.29, 4.95, 39.21], [-0.2, 1.9, 39.03], [-12.14, 3.85, 39.03], [-14.44, 8.71, 38.84], [-12.13, 5.74, 36.69], [-2.96, 8.43, 36.69], [-2.15, 5.52, 36.69], [-0.19, 6.68, 36.69], [-14.44, 8.7, 34.54], [-5.2, 8.35, 34.36], [-2.14, 0.62, 34.35], [-0.29, 4.95, 34.17], [-2.79, 8.18, 32.2], [-2.7, 5.12, 32.01], [-14.64, 7.07, 32.02], [-11.89, 5.58, 31.85], [-14.58, 8.96, 29.72], [-0.44, 5.24, 29.74], [-4.6, 8.62, 29.61], [-2.66, 0.09, 29.69], [-12.11, 5.73, 27.5], [-2.59, 4.81, 27.72], [-14.67, 7.29, 27.19], [-2.64, 7.74, 27.29], [-4.98, 1.46, 53.13], [-5.26, 8.33, 52.82], [-2.12, 0.66, 52.99], [-4.56, 5.58, 52.87], [-2.16, 2.53, 50.64], [-7.97, 5.21, 50.72], [-7.14, 2.29, 50.86], [-5.21, 3.47, 50.78], [-4.44, 5.48, 48.56], [-10.2, 5.12, 48.38], [-7.14, 7.07, 48.38], [-5.29, 1.72, 48.2], [-7.79, 4.95, 46.22], [-7.7, 1.9, 46.04], [-4.64, 3.85, 46.04], [-1.94, 2.25, 45.85], [-4.63, 5.74, 43.7], [-5.46, 1.98, 43.7], [-4.65, 8.75, 43.7], [-2.69, 0.22, 43.7], [-1.94, 2.25, 41.55], [-7.7, 1.9, 41.37], [-4.64, 3.85, 41.36], [-7.79, 4.95, 41.19], [-5.29, 1.72, 39.21], [-5.2, 8.35, 39.03], [-2.14, 0.62, 39.03], [-4.44, 5.48, 38.84], [-2.13, 2.51, 36.69], [-7.96, 5.21, 36.69], [-7.15, 2.3, 36.69], [-5.19, 3.45, 36.69], [-4.44, 5.48, 34.54], [-10.2, 5.12, 34.36], [-7.14, 7.07, 34.35], [-5.29, 1.72, 34.17], [-7.79, 4.95, 32.2], [-7.7, 1.9, 32.01], [-4.64, 3.85, 32.02], [-1.98, 2.25, 31.86], [-4.64, 5.57, 29.68], [-5.44, 1.84, 29.72], [-9.68, 5.7, 29.57], [-7.59, 6.54, 29.47], [-1.72, 2.09, 27.72], [-8.08, 1.25, 27.83], [-4.34, 3.43, 27.34], [-7.44, 4.22, 27.19], [-9.99, 7.92, 53.13], [-10.26, 5.11, 52.82], [-7.12, 7.12, 52.99], [-9.57, 2.36, 52.87], [-7.16, 8.98, 50.64], [-12.97, 1.98, 50.72], [-12.14, 8.74, 50.86], [-10.21, 0.24, 50.78], [-9.44, 2.25, 48.56], [-0.2, 1.9, 48.38], [-12.14, 3.85, 48.38], [-10.29, 8.18, 48.2], [-12.79, 1.72, 46.22], [-12.7, 8.35, 46.04], [-9.64, 0.62, 46.04], [-6.94, 8.71, 45.85], [-9.63, 2.51, 43.7], [-10.46, 8.43, 43.7], [-9.65, 5.52, 43.7], [-7.69, 6.68, 43.7], [-6.94, 8.7, 41.55], [-12.7, 8.35, 41.37], [-9.64, 0.62, 41.36], [-12.79, 1.72, 41.19], [-10.29, 8.18, 39.21], [-10.2, 5.12, 39.03], [-7.14, 7.07, 39.03], [-9.44, 2.25, 38.84], [-7.13, 8.96, 36.69], [-12.97, 1.98, 36.69], [-12.15, 8.75, 36.69], [-10.19, 0.22, 36.69], [-9.44, 2.25, 34.54], [-0.2, 1.9, 34.36], [-12.14, 3.85, 34.35], [-10.29, 8.18, 34.17], [-12.79, 1.72, 32.2], [-12.7, 8.35, 32.01], [-9.64, 0.62, 32.02], [-6.99, 8.65, 31.75], [-9.81, 2.73, 29.87], [-10.33, 8.74, 29.25], [-14.65, 2.34, 29.91], [-12.82, 3.64, 29.82], [-6.63, 8.48, 27.37], [-12.86, 8.69, 27.28], [-10.13, 1.74, 27.13], [-13.01, 2.01, 27.4]], "relaxed_positions_A": [[-6.87, 5.78, 7.35], [-3.57, 2.33, 7.62], [-4.74, 9.48, 7.77], [-1.84, 4.46, 7.9], [-0.92, 9.47, 8.0], [-4.8, 4.43, 8.19], [-6.59, 8.07, 8.27], [-0.51, 5.23, 8.39], [-4.39, 1.22, 8.48], [-2.77, 8.19, 8.68], [-1.31, 2.09, 8.66], [-4.62, 6.65, 8.97], [-5.67, 2.0, 9.08], [-0.93, 6.59, 9.24], [-7.15, 4.16, 9.29], [-3.24, 0.77, 9.6], [-4.28, 4.27, 10.47], [-0.32, 0.87, 10.77], [-6.51, 8.15, 10.77], [-1.89, 2.99, 10.94], [-2.8, 7.98, 11.02], [-6.4, 2.95, 11.28], [-4.69, 6.58, 11.41], [-3.17, 3.73, 11.56], [-6.94, 9.49, 11.63], [-0.93, 6.62, 11.77], [-2.6, 0.58, 11.9], [-6.53, 5.25, 12.18], [-5.66, 0.55, 12.26], [-2.76, 5.08, 12.39], [-4.03, 2.67, 12.46], [-0.53, 8.92, 12.72], [-6.97, 2.81, 13.66], [-3.47, 9.06, 13.92], [-4.74, 6.65, 13.99], [-1.86, 1.49, 14.12], [-0.95, 6.49, 14.21], [-4.91, 1.5, 14.49], [-6.57, 5.1, 14.61], [-0.58, 2.26, 14.74], [-4.34, 8.0, 14.83], [-2.82, 5.16, 14.96], [-1.15, 8.77, 15.07], [-4.7, 3.77, 15.36], [-5.61, 8.77, 15.44], [-0.99, 3.61, 15.58], [-7.22, 1.21, 15.65], [-3.22, 7.45, 15.91], [-4.28, 1.35, 16.84], [-0.28, 7.59, 17.1], [-6.51, 5.19, 17.17], [-1.89, 0.03, 17.31], [-2.8, 5.03, 17.39], [-6.35, 0.03, 17.68], [-4.69, 3.64, 17.79], [-3.17, 0.79, 17.92], [-6.92, 6.54, 18.01], [-0.94, 3.7, 18.14], [-2.6, 7.3, 18.26], [-6.55, 2.31, 18.54], [-5.65, 7.31, 18.63], [-2.76, 2.14, 18.76], [-4.03, 9.42, 18.83], [-0.53, 5.98, 19.09], [-6.97, 9.56, 20.03], [-3.28, 6.03, 20.23], [-4.73, 3.77, 20.44], [-1.91, 8.28, 20.46], [-0.9, 3.53, 20.65], [-4.87, 8.32, 20.83], [-6.62, 2.3, 21.06], [-0.59, 8.95, 21.05], [-4.2, 5.12, 21.2], [-2.8, 2.26, 21.38], [-1.05, 5.8, 21.45], [-4.72, 0.94, 21.81], [-5.33, 6.08, 21.8], [-0.99, 0.6, 21.95], [-7.24, 7.91, 21.99], [-3.15, 4.55, 22.34], [-4.13, 8.25, 23.14], [-0.23, 4.54, 24.22], [-6.39, 2.28, 23.84], [-1.75, 6.88, 23.66], [-2.72, 2.13, 23.86], [-6.23, 6.85, 23.9], [-4.64, 0.76, 24.19], [-3.06, 7.64, 24.21], [-7.04, 3.75, 24.15], [-0.8, 0.57, 24.34], [-2.7, 4.44, 24.77], [-6.45, 8.96, 25.02], [-6.25, 4.82, 25.08], [-2.71, 8.96, 25.16], [-3.92, 6.59, 25.12], [-0.14, 2.39, 25.87], [-14.37, 5.78, 7.35], [-11.07, 2.33, 7.62], [-12.24, 9.48, 7.77], [-9.34, 4.46, 7.9], [-8.43, 9.47, 8.0], [-12.3, 4.43, 8.19], [-14.09, 8.07, 8.27], [-8.02, 5.23, 8.39], [-11.9, 1.22, 8.48], [-10.27, 8.19, 8.68], [-8.81, 2.09, 8.66], [-12.12, 6.65, 8.97], [-13.17, 2.0, 9.08], [-8.43, 6.59, 9.24], [-14.65, 4.16, 9.29], [-10.74, 0.77, 9.6], [-11.78, 4.27, 10.47], [-7.82, 0.87, 10.77], [-14.01, 8.15, 10.77], [-9.39, 2.99, 10.94], [-10.3, 7.98, 11.02], [-13.9, 2.95, 11.28], [-12.2, 6.58, 11.41], [-10.67, 3.73, 11.56], [-14.44, 9.49, 11.63], [-8.43, 6.62, 11.77], [-10.1, 0.58, 11.9], [-14.04, 5.25, 12.18], [-13.16, 0.55, 12.26], [-10.26, 5.08, 12.39], [-11.53, 2.67, 12.46], [-8.03, 8.92, 12.72], [-14.47, 2.81, 13.66], [-10.97, 9.06, 13.92], [-12.25, 6.65, 13.99], [-9.36, 1.49, 14.12], [-8.45, 6.49, 14.21], [-12.41, 1.5, 14.49], [-14.07, 5.1, 14.61], [-8.09, 2.26, 14.74], [-11.84, 8.0, 14.83], [-10.32, 5.16, 14.96], [-8.66, 8.77, 15.07], [-12.2, 3.77, 15.36], [-13.11, 8.77, 15.44], [-8.5, 3.61, 15.58], [-14.72, 1.21, 15.65], [-10.72, 7.45, 15.91], [-11.78, 1.35, 16.84], [-7.78, 7.59, 17.1], [-14.01, 5.19, 17.17], [-9.4, 0.03, 17.31], [-10.3, 5.03, 17.39], [-13.85, 0.03, 17.68], [-12.19, 3.64, 17.79], [-10.67, 0.79, 17.92], [-14.42, 6.54, 18.01], [-8.44, 3.7, 18.14], [-10.1, 7.3, 18.26], [-14.05, 2.31, 18.54], [-13.15, 7.31, 18.63], [-10.26, 2.14, 18.76], [-11.53, 9.42, 18.83], [-8.03, 5.98, 19.09], [-14.47, 9.56, 20.03], [-11.11, 6.06, 20.36], [-12.26, 3.62, 20.34], [-9.39, 8.3, 20.52], [-8.57, 3.5, 20.48], [-12.43, 8.16, 20.89], [-14.04, 2.11, 21.03], [-8.07, 9.02, 21.12], [-11.94, 4.94, 21.24], [-10.33, 2.07, 21.27], [-8.77, 5.76, 21.43], [-12.2, 0.66, 21.77], [-13.27, 5.55, 21.93], [-8.39, 0.68, 22.02], [-14.72, 7.8, 21.83], [-10.8, 4.37, 22.29], [-11.59, 7.72, 23.19], [-7.32, 4.4, 22.71], [-13.94, 2.23, 23.59], [-9.21, 6.32, 23.8], [-10.36, 1.89, 23.64], [-13.82, 6.72, 24.24], [-12.01, 0.31, 24.19], [-10.44, 7.25, 24.3], [-14.3, 3.31, 24.77], [-8.42, 0.83, 24.69], [-10.56, 4.0, 24.6], [-14.04, 8.93, 24.21], [-12.92, 3.82, 25.5], [-9.93, 8.68, 24.89], [-11.35, 6.26, 25.27], [-8.35, 3.38, 25.05], [-14.98, 4.68, 53.15], [-0.26, 1.87, 52.84], [-12.12, 3.88, 53.01], [-14.57, 8.8, 52.89], [-12.16, 5.75, 50.66], [-2.97, 8.42, 50.74], [-2.14, 5.51, 50.88], [-0.21, 6.69, 50.8], [-14.44, 8.7, 48.58], [-5.19, 8.34, 48.4], [-2.14, 0.61, 48.4], [-0.29, 4.94, 48.22], [-2.79, 8.17, 46.24], [-2.7, 5.11, 46.06], [-14.64, 7.07, 46.06], [-11.94, 5.47, 45.87], [-14.63, 8.95, 43.72], [-0.46, 5.2, 43.72], [-14.65, 2.29, 43.72], [-12.69, 3.44, 43.72], [-11.94, 5.47, 41.57], [-2.69, 5.12, 41.39], [-14.64, 7.07, 41.38], [-2.79, 8.17, 41.21], [-0.29, 4.94, 39.23], [-0.19, 1.89, 39.05], [-12.14, 3.84, 39.05], [-14.44, 8.7, 38.86], [-12.13, 5.73, 36.71], [-2.96, 8.43, 36.71], [-2.15, 5.52, 36.71], [-0.19, 6.67, 36.71], [-14.44, 8.7, 34.56], [-5.19, 8.34, 34.38], [-2.14, 0.61, 34.37], [-0.29, 4.94, 34.19], [-2.79, 8.17, 32.22], [-2.7, 5.11, 32.03], [-14.64, 7.07, 32.04], [-11.89, 5.57, 31.87], [-14.57, 8.96, 29.73], [-0.43, 5.23, 29.75], [-4.58, 8.62, 29.63], [-2.65, 0.08, 29.7], [-12.08, 5.75, 27.54], [-2.59, 4.79, 27.71], [-14.63, 7.27, 27.22], [-2.61, 7.73, 27.31], [-4.98, 1.46, 53.15], [-5.26, 8.32, 52.84], [-2.12, 0.65, 53.01], [-4.56, 5.57, 52.89], [-2.16, 2.52, 50.66], [-7.97, 5.2, 50.74], [-7.14, 2.28, 50.88], [-5.21, 3.46, 50.8], [-4.44, 5.47, 48.58], [-10.2, 5.12, 48.4], [-7.14, 7.07, 48.4], [-5.29, 1.71, 48.22], [-7.79, 4.94, 46.24], [-7.7, 1.89, 46.06], [-4.64, 3.84, 46.06], [-1.94, 2.24, 45.87], [-4.63, 5.73, 43.72], [-5.46, 1.97, 43.72], [-4.65, 8.74, 43.72], [-2.69, 0.22, 43.72], [-1.94, 2.24, 41.57], [-7.7, 1.89, 41.39], [-4.64, 3.84, 41.38], [-7.79, 4.94, 41.21], [-5.29, 1.72, 39.23], [-5.2, 8.34, 39.05], [-2.14, 0.61, 39.05], [-4.44, 5.47, 38.86], [-2.13, 2.5, 36.71], [-7.96, 5.2, 36.71], [-7.15, 2.29, 36.71], [-5.19, 3.44, 36.71], [-4.44, 5.47, 34.56], [-10.2, 5.12, 34.38], [-7.14, 7.07, 34.37], [-5.29, 1.71, 34.19], [-7.79, 4.94, 32.22], [-7.7, 1.89, 32.03], [-4.64, 3.84, 32.04], [-1.96, 2.24, 31.87], [-4.64, 5.57, 29.69], [-5.43, 1.83, 29.73], [-9.65, 5.67, 29.57], [-7.59, 6.54, 29.46], [-1.73, 2.08, 27.73], [-8.13, 1.23, 27.83], [-4.35, 3.41, 27.34], [-7.46, 4.2, 27.22], [-9.98, 7.91, 53.15], [-10.26, 5.1, 52.84], [-7.12, 7.11, 53.01], [-9.56, 2.35, 52.89], [-7.16, 8.97, 50.66], [-12.97, 1.97, 50.74], [-12.14, 8.74, 50.88], [-10.21, 0.23, 50.8], [-9.44, 2.24, 48.58], [-0.19, 1.89, 48.4], [-12.14, 3.84, 48.4], [-10.29, 8.17, 48.22], [-12.79, 1.72, 46.24], [-12.7, 8.34, 46.06], [-9.64, 0.61, 46.06], [-6.94, 8.7, 45.87], [-9.63, 2.5, 43.72], [-10.46, 8.43, 43.72], [-9.65, 5.52, 43.72], [-7.69, 6.67, 43.72], [-6.94, 8.7, 41.57], [-12.7, 8.34, 41.39], [-9.64, 0.61, 41.38], [-12.79, 1.71, 41.21], [-10.29, 8.17, 39.23], [-10.2, 5.11, 39.05], [-7.14, 7.07, 39.05], [-9.44, 2.24, 38.86], [-7.13, 8.95, 36.71], [-12.96, 1.97, 36.71], [-12.15, 8.74, 36.71], [-10.19, 0.22, 36.71], [-9.44, 2.24, 34.56], [-0.19, 1.89, 34.38], [-12.14, 3.84, 34.37], [-10.29, 8.17, 34.19], [-12.79, 1.72, 32.22], [-12.7, 8.34, 32.03], [-9.64, 0.61, 32.04], [-6.98, 8.65, 31.77], [-9.81, 2.7, 29.88], [-10.26, 8.74, 29.25], [-14.64, 2.32, 29.9], [-12.81, 3.63, 29.83], [-6.58, 8.48, 27.38], [-12.82, 8.69, 27.3], [-10.15, 1.8, 27.11], [-13.02, 2.03, 27.4]], "largest_force_eV_per_A": 0.016}, "notes_on_the_results": {"warnings": ["Alone, the slab of SrP has states deep in its gap, as a face that isn't fully reconstructed does. Its bare levels, the dipole and the work may therefore be far from a real surface's, and so may the line-up where the crystals hardly bond.", "The joined cell has next to no gap in r²SCAN, so the offsets depend on how the states there are filled.", "The joined cell has rearranged, moving an atom of P in SrP by 1.3 Å, and another search could end elsewhere."]}, "run_times": ["structure search with the learned potential PET-MAD and D3 (336 atoms): 1,008 s on 16 vCPUs (AMD EPYC).", "r²SCAN+rVV10 potentials and edges of a bulk crystal in our DFT code, 2 runs (12 to 32 atoms): 7 to 19 s each on 16 vCPUs (AMD EPYC, Intel Xeon).", "HSE06 band edges of a bulk crystal in our DFT code (32 atoms): 12 s on 60 vCPUs (AMD EPYC).", "HSE06 band edges of a bulk crystal in our DFT code (12 atoms): 15 s on 16 vCPUs (AMD EPYC).", "r²SCAN+rVV10 relaxation of a slab in our DFT code, 3 runs (144 to 336 atoms): 249 to 3,957 s each on 16 vCPUs (AMD EPYC, Intel Xeon).", "r²SCAN+rVV10 single point of a slab in our DFT code, 3 runs (144 to 336 atoms): 124 to 761 s each on 16 vCPUs (Intel Xeon)."]}